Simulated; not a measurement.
{"formula": "Ra2Sr2Sb2O", "space_group": "I4/mmm", "property": "effective masses", "method": {"name": "r²SCAN+rVV10 without spin–orbit coupling or phonons, as the bare bands' conductivity masses, averaged over each edge's carriers at 300 K", "program": "The DFT code and BoltzTraP2 26.3.1", "known_error": "In our tests against HSE06 with spin–orbit coupling, r²SCAN's mean masses were 8% off for the electrons of 12 semiconductors and 13% off for the holes of nine, which were mostly too light."}, "notes": ["A carrier's mass is the harmonic mean over directions.", "The distance to the next band is the least at one k-point, among the states within 0.1 eV of the edge.", "Spin–orbit coupling on its heavy atoms can change the masses markedly.", "Coordinates of k are in the reciprocal axes of the conventional cell.", "The remaining notes are on the crystal's structure and ground state.", "Nearly all the compounds of Ra from which the hull is built are copies of like elements' compounds, so a missing competing phase is likelier than usual.", "Without spin–orbit coupling, a narrow gap in r²SCAN+rVV10 of a compound of Sb, Te, Hg or Tl can be too wide as well as too narrow.", "With spin–orbit coupling a gap in r²SCAN+rVV10 is usually too narrow, so it needn't be nearer the real one than the gap without."], "structure": {"cell": {"a": 5.118, "c": 18.27}, "sites": [["Ra", "4e", 0, 0, 0.1677], ["Sr", "4c", 0, 0.5, 0], ["Sb", "4e", 0, 0, 0.3711], ["O", "2a", 0, 0, 0]], "relaxed_in": "r²SCAN+rVV10", "starting_structure": "a guess, made by putting other elements into another crystal's structure, with its cell estimated from like compounds, by learned potentials and a fit to DFT's volumes"}, "values": {"electron_mass_mₑ": 0.25, "electron_masses_by_direction_mₑ": {"in the ab plane": 0.18, "along c": 0.95}, "electron_density_of_states_mass_mₑ": 0.3, "effective_density_of_conduction_states_at_300_K_per_cm3": 4.1e+18, "conduction_bottom_at": "zone-boundary point k = (0, 0, 1)", "distance_to_the_next_conduction_band_eV": 1.02, "hole_mass_mₑ": 0.33, "hole_masses_by_direction_mₑ": {"in the ab plane": 0.23, "along c": 2.0}, "hole_density_of_states_mass_mₑ": 0.76, "effective_density_of_valence_states_at_300_K_per_cm3": 1.7e+19, "valence_top_at": "zone-boundary point k = (0, 0, 1)", "distance_to_the_next_valence_band_eV": 0.0}, "ground_state": {"method": "r²SCAN+rVV10", "program": "dft", "energy_above_hull_meV_per_atom": 0, "magnetic_order": "none"}, "notes_on_the_results": {"notes": ["Two bands meet at the valence top, to within 5 meV."]}, "run_times": {"this_property": ["r²SCAN+rVV10 single point with band energies, 3 runs (7 atoms, 100 k-points): from 24 s (bands at 1 k-point) to 35 s (bands at 65 k-points) on 4 vCPUs (Intel Xeon), summing to 90 s.", "r²SCAN+rVV10 single point with band energies, 4 runs (7 atoms, 100 k-points): from 21 s (bands at 112 k-points) to 33 s (bands at 320 k-points) on 16 vCPUs (Intel Xeon), summing to 1.8 min.", "BoltzTraP2, band interpolation and Boltzmann transport (7 atoms, 4 bands, 377 irreducible k-points): 14 s on 4 vCPUs (AMD EPYC).", "Together these used 35 vCPU-minutes."]}}